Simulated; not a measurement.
{"property": "nucleation of a metal on a surface: a small cluster, flat against heaped", "metal": "Re", "atoms": 2, "substrate": "bare wurtzite ZnO(10-10)", "series": ["Re clusters on bare wurtzite ZnO(10-10), by the number of atoms", "Clusters of 2 atoms on bare wurtzite ZnO(10-10), by the metal", "Clusters of 2 Re atoms, by the substrate"], "slab": "The slab was cut from the bulk crystal, with 4 bilayers, of which the lowest 2 are held. Its back is bare and relaxed. Its cell has 128 atoms.", "method": "Plane-wave PAW DFT, with a dipole correction, a 2×2 k-mesh shifted off Γ and 0.03 eV of Gaussian smearing, from which the energies are extrapolated to none. r²SCAN+rVV10 (cutoff 570 eV) chose the structures. PBEsol (510 eV) and rev-vdW-DF2 (510 eV) relaxed those again wherever they give a value, with no wider search. All are on r²SCAN+rVV10's lattice. HSE06+D3(BJ) (510 eV) gives single points on r²SCAN+rVV10's structures. In the DFT code each final energy had a search for lower electronic states with collinear spins, which doesn't try every magnetic order. There is no spin–orbit, zero-point or thermal term, and no vibrations were calculated. The free atom is in each method's lowest state, which needn't be the real atom's.", "search": "The learned potentials PET-MAD-S v1.6.0 and PET-OMat-S v1.0.0 (with D3) and a third one relaxed 350 random, grown and altered starts, and any that split or came within 4.3 Å of its periodic image was dropped. r²SCAN+rVV10 at 450 eV on a 1×1 k-mesh shifted off Γ began to relax 12 of their low structures, and went on with 5, of which 4 had the full settings. A potential also chose some of the relaxations' steps, but every structure here ends on DFT's own forces (at most 0.06 eV/Å, or 0.08 in the other relaxed methods).", "definitions": "A cluster is heaped if an atom sits on top of others, or stands over 1.2 Å above one and clearly further from the slab, so an upright one counts. Any other is called flat, and can be tilted, puckered or even three-dimensional. Either may be a saddle. One under which a bond of the slab has parted counts apart, as reacted. Reactions, alloying and defects weren't searched for. But for their difference, the energies are of the lower of flat and heaped, and a positive binding is a gain.", "known_errors": "This method missed our own marks against measurements. In r²SCAN+rVV10, dimers' binding on metals had a median error of 47% (0.09 eV; always guessing the measured median gives 34%), too strong in 6 of 14, with the right sign in 10 of 11 changes over 0.1 eV. Lone atoms' binding, nearly all on metals, had a median error of 26% (0.53 eV; always guessing the measured median gives 15%), too strong in 21 of 26, with the right sign in 48 of 62 changes over 0.1 eV. Whether the flat cluster of six is the lower gave the observed wetting in 50 of 59 pairs, and wrongly said 'wets' in 9 and 'does not wet' in 0, while guessing that metals alone are wetted gets 50. No nitride, silica or passivated face was among these. A search of twice the effort from another seed, on 25 random pairs of this sort, ended over 0.1 eV lower for 8 of 129 structures and as much higher for 1 (by at most 1.2 eV, or 11% of that one's binding against free atoms). It found 6 forms that the first hadn't, and missed 3. With a denser mesh (and a metal one layer thicker) or a wider sheet, the binding per atom of 12 clusters of four against free atoms moved by at most 0.09 eV (2%). Heaped less flat moved by at most 0.11 eV (10% of its mean size), but for one case whose new search missed the lowest heap, by 2.0 eV.", "doubts": ["Some of these results are doubtful; see the notes after them."], "energies_eV": {"heaped less flat, for the whole cluster (positive if flat is lower)": {"r²SCAN+rVV10": 0.84, "HSE06+D3(BJ)": 1.05}, "binding per atom, against lone adatoms": {"r²SCAN+rVV10": 1.75, "rev-vdW-DF2": 2.28, "HSE06+D3(BJ)": 1.51}, "binding of the last atom, against a lone adatom": {"r²SCAN+rVV10": 3.51, "rev-vdW-DF2": 4.55, "HSE06+D3(BJ)": 3.03}, "energy per atom over the bulk metal": {"r²SCAN+rVV10": 4.05, "rev-vdW-DF2": 3.92}, "binding per atom, against free atoms": {"r²SCAN+rVV10": 3.91, "rev-vdW-DF2": 4.16, "HSE06+D3(BJ)": 3.48}}, "agreement_on_the_sign": {"heaped less flat, for the whole cluster (positive if flat is lower)": "all 2 methods agree", "binding per atom, against lone adatoms": "all 3 methods agree"}, "changes_of_form": ["In PBEsol the flat cluster reacted with the surface.", "In PBEsol the heaped cluster became flat.", "In rev-vdW-DF2 the heaped cluster reacted with the surface."], "reacted_over_the_lowest_intact_in_r²SCAN+rVV10_eV": -2.63, "structures_in_r²SCAN+rVV10": {"surface_cell_ang": [[12.9, 0.0], [0.0, 10.39]], "flat": {"shape": "a line", "raised_atoms": 0, "distances_between_neighbours_ang": [2.16], "each_atom's_nearest_in_the_slab_ang": ["O 2.05", "O 2.05"], "heights_over_the_clean_slab's_highest_atom_but_H_ang": [1.66, 1.66], "largest_move_of_a_slab_atom_but_H_ang": 0.54, "bader_charge_e": 0.56, "atoms'_Hirshfeld_moments_muB": [2.0, -2.0], "moment_of_the_cell_muB": 0.0, "highest_filled_and_lowest_empty_level_on_the_mesh_from_the_vacuum_eV": [-4.74, -4.17], "binding_within_the_cluster_lifted_off_and_frozen_eV": 2.99, "binding_of_that_frozen_cluster_to_the_slab_eV": 4.83, "distance_to_its_periodic_image_ang": 10.4, "atoms_from_its_middle_ang": ["Re 1.08 0.00 0.00", "Re -1.08 0.00 0.00"], "nearest_slab_atoms_ang": ["O 1.62 -1.20 -1.58", "O -1.62 -1.20 -1.58", "Zn 1.53 2.08 -1.49", "Zn -1.53 2.08 -1.49", "Zn 0.00 -0.42 -2.66", "O 0.00 1.49 -2.73", "Zn 3.29 -0.49 -2.53", "Zn -3.30 -0.49 -2.53"]}, "heaped": {"shape": "a line", "raised_atoms": 1, "distances_between_neighbours_ang": [2.14], "each_atom's_nearest_in_the_slab_ang": ["O 2.18, O 2.19", "Zn 3.48"], "heights_over_the_clean_slab's_highest_atom_but_H_ang": [1.18, 3.15], "largest_move_of_a_slab_atom_but_H_ang": 0.56, "bader_charge_e": 0.63, "atoms'_Hirshfeld_moments_muB": [-1.0, 2.8], "moment_of_the_cell_muB": 2.0, "highest_filled_and_lowest_empty_level_on_the_mesh_from_the_vacuum_eV": [-4.28, -3.58], "binding_within_the_cluster_lifted_off_and_frozen_eV": 3.02, "binding_of_that_frozen_cluster_to_the_slab_eV": 3.96, "distance_to_its_periodic_image_ang": 9.7, "atoms_from_its_middle_ang": ["Re 0.00 -0.43 -0.98", "Re 0.00 0.43 0.98"], "nearest_slab_atoms_ang": ["O -1.40 -1.64 -2.14", "O 1.41 -1.64 -2.14", "O 0.01 0.77 -3.29", "Zn -1.48 1.48 -1.98", "Zn 1.48 1.48 -1.98", "Zn 0.01 -1.12 -3.54"]}, "reacted": {"shape": "a line", "distances_between_neighbours_ang": [2.35], "each_atom's_nearest_in_the_slab_ang": ["O 1.70", "O 1.80, O 1.91"], "heights_over_the_clean_slab's_highest_atom_but_H_ang": [1.31, -0.73], "slab_bonds_parted": {"O–Zn": 8}, "largest_move_of_a_slab_atom_but_H_ang": 3.15, "bader_charge_e": 1.72, "atoms'_Hirshfeld_moments_muB": [0.0, 0.0], "moment_of_the_cell_muB": 0.0, "highest_filled_and_lowest_empty_level_on_the_mesh_from_the_vacuum_eV": [-5.59, -4.47], "distance_to_its_periodic_image_ang": 10.3, "atoms_from_its_middle_ang": ["Re 0.56 -0.17 1.02", "Re -0.56 0.17 -1.02"], "nearest_slab_atoms_ang": ["O -0.35 -0.21 2.46", "O -0.05 1.74 -1.75", "O -2.09 -0.91 -0.66", "O -0.51 -0.80 -2.93", "Zn 3.03 -0.29 1.04", "Zn 1.06 -2.40 -0.21", "Zn -1.93 2.26 -0.28", "Zn 1.30 2.21 0.12", "Zn 2.34 -0.08 -1.31", "Zn -3.82 -0.16 -1.19", "Zn -2.00 -2.80 -0.69", "Zn -2.12 -0.19 -3.95", "Zn 1.06 -0.15 -3.98"]}}, "states_in_HSE06+D3(BJ)": {"flat": {"moment_of_the_cell_muB": 0.0, "highest_filled_and_lowest_empty_level_on_the_mesh_from_the_vacuum_eV": [-4.98, -3.75]}, "heaped": {"moment_of_the_cell_muB": 2.0, "highest_filled_and_lowest_empty_level_on_the_mesh_from_the_vacuum_eV": [-4.36, -3.2]}, "clean slab": {"band_edges_from_the_vacuum_on_a_2x2_mesh_through_Gamma_eV": [-6.7, -4.17]}, "D3's_part_of_heaped_less_flat_which_can_jump_with_coordination_eV": 0.31}, "lone_adatom": {"binding_against_the_free_atom_eV": {"r²SCAN+rVV10": 2.16, "PBEsol": 2.06, "rev-vdW-DF2": 1.89, "HSE06+D3(BJ)": 1.97}, "in_r²SCAN+rVV10": {"each_atom's_nearest_in_the_slab_ang": ["O 2.12"], "heights_over_the_clean_slab's_highest_atom_but_H_ang": [1.77], "largest_move_of_a_slab_atom_but_H_ang": 0.54, "bader_charge_e": 0.36, "atoms'_Hirshfeld_moments_muB": [4.7], "moment_of_the_cell_muB": 5.0, "highest_filled_and_lowest_empty_level_on_the_mesh_from_the_vacuum_eV": [-4.68, -4.07]}}, "free_atom's_unpaired_electrons": {"r²SCAN+rVV10": 5.0, "PBEsol": 5.0, "rev-vdW-DF2": 5.0, "HSE06+D3(BJ)": 5.0}, "bulk_metal_cohesive_energy_eV": {"r²SCAN+rVV10": 7.96, "PBEsol": 8.79, "rev-vdW-DF2": 8.08}, "clean_slab_in_r²SCAN+rVV10": {"band_edges_from_the_vacuum_on_a_2x2_mesh_through_Gamma_eV": [-5.91, -4.65]}, "notes_on_the_results": {"doubts": ["With 1 and 2 Re a reacted structure lies lower in r²SCAN+rVV10, so the intact ones that the energies use are only metastable.", "The program questioned the state or energy of the heaped cluster in HSE06+D3(BJ) (dispersion_reference_change)."]}, "run_times": ["relaxations with a learned potential, and not DFT, 5 runs (129 to 130 atoms): 1 to 16 s each on one shared H100.", "search for a cluster's structures on the learned potential PET-MAD-S v1.6.0, 2 runs (129 to 130 atoms): 744 to 750 s each on 8 vCPUs (AMD EPYC).", "search for a cluster's structures on the learned potential PET-OMat-S v1.0.0, 2 runs (129 to 130 atoms): 431 to 780 s each on 8 vCPUs (AMD EPYC).", "r²SCAN+rVV10 points of a first look at a cluster, in the DFT code, 7 runs (129 to 130 atoms): 17 to 24 s each on one H100.", "r²SCAN+rVV10 points of a first look at a cluster (first steps chosen on PET-MAD-S v1.6.0, corrected to them), in the DFT code, 3 runs (129 to 130 atoms): 28 to 45 s each on one H100.", "r²SCAN+rVV10 points of a first look at a cluster (first steps chosen on PET-OMat-S v1.0.0, corrected to them), in the DFT code, 12 runs (129 to 130 atoms): 21 to 46 s each on one H100.", "r²SCAN+rVV10 points that relax a cluster (first steps chosen on PET-MAD-S v1.6.0, corrected to them), in the DFT code (130 atoms): 17 s on one H100.", "r²SCAN+rVV10 points that relax a cluster (first steps chosen on PET-OMat-S v1.0.0, corrected to them), in the DFT code, 7 runs (129 to 130 atoms): 17 to 77 s each on one H100.", "r²SCAN+rVV10 points that relax a cluster, in the DFT code, 2 runs (129 to 130 atoms): 10 to 21 s each on one H100.", "r²SCAN+rVV10 points that relax a cluster, with the search for lower states (first steps chosen on PET-MAD-S v1.6.0, corrected to them), in the DFT code (130 atoms): 71 s on one H100.", "r²SCAN+rVV10 points that relax a cluster, with the search for lower states (first steps chosen on PET-OMat-S v1.0.0, corrected to them), in the DFT code, 4 runs (129 to 130 atoms): 33 to 72 s each on one H100.", "r²SCAN+rVV10 points that relax a cluster, with the search for lower states, in the DFT code, 2 runs (129 to 130 atoms): 26 to 55 s each on one H100.", "PBEsol points that relax a cluster, with the search for lower states (first steps chosen on PET-MAD-S v1.6.0, corrected to them), in the DFT code (130 atoms): 102 s on one H100.", "rev-vdW-DF2 points that relax a cluster, with the search for lower states (first steps chosen on PET-MAD-S v1.6.0, corrected to them), in the DFT code (130 atoms): 97 s on one H100.", "HSE06+D3(BJ) single point of a cluster on its slab, with the search for lower states, in the DFT code, 3 runs (129 to 130 atoms): 75 to 88 s each on one H100.", "r²SCAN+rVV10 single points of a cluster lifted off its slab, with the search for lower states, in the DFT code, 2 runs (2 atoms): 17 to 20 s each on one H100.", "PBEsol points that relax a cluster, with the search for lower states (first steps chosen on PET-OMat-S v1.0.0, corrected to them), in the DFT code, 2 runs (129 to 130 atoms): 50 to 86 s each on one H100.", "PBEsol points that relax a cluster, with the search for lower states, in the DFT code (130 atoms): 25 s on one H100.", "rev-vdW-DF2 points that relax a cluster, with the search for lower states (first steps chosen on PET-OMat-S v1.0.0, corrected to them), in the DFT code, 2 runs (129 to 130 atoms): 42 to 117 s each on one H100.", "rev-vdW-DF2 points that relax a cluster, with the search for lower states, in the DFT code (130 atoms): 45 s on one H100.", "r²SCAN+rVV10 relaxation of a clean slab (128 atoms): 218 s on 16 vCPUs (AMD EPYC).", "test of whether clusters break a slab's bonds, on the learned potential PET-MAD-S v1.6.0 (132 atoms): 212 s on 4 vCPUs (AMD EPYC).", "test of whether clusters break a slab's bonds, on the learned potential PET-OMat-S v1.0.0 (132 atoms): 228 s on 4 vCPUs (AMD EPYC).", "drawing of a cluster's random starts, 14 runs (129 to 134 atoms): 2 to 4 s each on 4 vCPUs (AMD EPYC, Intel Xeon).", "PBEsol relaxation of a clean slab, 2 runs (128 atoms): 20 to 244 s each on 16 vCPUs (AMD EPYC).", "rev-vdW-DF2 relaxation of a clean slab, 2 runs (128 atoms): 34 to 273 s each on 16 vCPUs (AMD EPYC).", "r²SCAN+rVV10 single point of a clean slab, with the search for lower states, in the DFT code (128 atoms): 152 s on 16 vCPUs (AMD EPYC).", "r²SCAN+rVV10 states of a free atom in the DFT code (1 atoms): 43 s on 8 vCPUs (AMD EPYC).", "r²SCAN+rVV10 relaxation of a bulk metal in the DFT code (2 atoms): 18 s on 8 vCPUs (AMD EPYC).", "r²SCAN+rVV10 single point of a clean slab, for its band edges, in the DFT code (128 atoms): 11 s on one H200.", "PBEsol single point of a clean slab, with the search for lower states, in the DFT code (128 atoms): 90 s on 16 vCPUs (AMD EPYC).", "PBEsol states of a free atom in the DFT code (1 atoms): 14 s on 8 vCPUs (AMD EPYC).", "PBEsol relaxation of a bulk metal in the DFT code (2 atoms): 11 s on 8 vCPUs (AMD EPYC).", "rev-vdW-DF2 single point of a clean slab, with the search for lower states, in the DFT code (128 atoms): 140 s on 16 vCPUs (AMD EPYC).", "rev-vdW-DF2 states of a free atom in the DFT code (1 atoms): 25 s on 8 vCPUs (AMD EPYC).", "rev-vdW-DF2 relaxation of a bulk metal in the DFT code (2 atoms): 15 s on 8 vCPUs (AMD EPYC).", "HSE06+D3(BJ) single point of a clean slab, with the search for lower states, in the DFT code (128 atoms): 55 s on one H200.", "HSE06+D3(BJ) states of a free atom in the DFT code (1 atoms): 29 s on 8 vCPUs (AMD EPYC).", "HSE06+D3(BJ) single point of a clean slab, for its band edges, in the DFT code (128 atoms): 12 s on one H200."]}